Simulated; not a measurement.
{"series": "Adsorption of trimethylsilyl compounds, Me3SiX, on Si(100)-(2×1), with one OH and one H on each dimer, and every OH on the same side of the row", "what_changes": "the group X", "about": "These values are gathered from the members' own records, and the series may have further members that aren't given here. A pair of members is compared in the methods that have both. The methods disagree on it if two put it in opposite orders, each by more than any stated margin, and it's otherwise too close to tell if one is within that margin. Signs are counted likewise. A percentage is null where the mean size is within the margin. Agreement between methods doesn't show that they're right.", "quantities": [{"quantity": "adsorption energy, in eV", "methods_and_checks": ["Plane-wave PAW DFT, with one adsorbate in a periodic slab's cell. A learned potential proposed the poses, r²SCAN+rVV10 relaxed the best, and the other functionals took its lowest structure, which they relaxed again on metals and left as it was elsewhere, so another form may be lower in them. Each value is for the lowest structure found in which the adsorbate stays whole, counted from the clean slab and the free adsorbate, and is negative for binding. A member that reacted in every start, or in effect in its lowest structure, is missing. Reactions weren't searched for and no barrier was calculated, so a member with no remark on a lower product may be only metastable too. Members can also differ in their cell, as each one's coverage shows, and unlike surfaces in their slab's thickness and in how fully they're ended."], "members": [{"member": "SiHMe3", "note": "0.8 per nm²; no bond to the surface; counted from a metastable form of the clean slab; its class is unchecked against measurements", "r²SCAN+rVV10": -0.37, "rev-vdW-DF2": -0.35, "RPBE-D3": -0.39, "HSE06-D3": -0.44, "ωB97M-V": -0.41}, {"member": "SiMe4", "note": "0.8 per nm²; no bond to the surface; counted from a metastable form of the clean slab; its class is unchecked against measurements", "r²SCAN+rVV10": -0.39, "rev-vdW-DF2": -0.36, "RPBE-D3": -0.4, "HSE06-D3": -0.45, "ωB97M-V": -0.43}, {"member": "SiMe3F", "note": "0.8 per nm²; hydrogen-bonded; counted from a metastable form of the clean slab; its class is unchecked against measurements", "r²SCAN+rVV10": -0.44, "rev-vdW-DF2": -0.41, "RPBE-D3": -0.4, "HSE06-D3": -0.49, "ωB97M-V": -0.47}, {"member": "SiMe3Cl", "note": "0.8 per nm²; hydrogen-bonded; counted from a metastable form of the clean slab; its class is unchecked against measurements", "r²SCAN+rVV10": -0.47, "rev-vdW-DF2": -0.46, "RPBE-D3": -0.46, "HSE06-D3": -0.53, "ωB97M-V": -0.49}, {"member": "SiMe3(OH)", "note": "0.8 per nm²; hydrogen-bonded; counted from a metastable form of the clean slab; its class is unchecked against measurements", "r²SCAN+rVV10": -0.83, "rev-vdW-DF2": -0.82, "RPBE-D3": -0.75, "HSE06-D3": -0.89, "ωB97M-V": -0.83}, {"member": "SiMe3(OMe)", "note": "0.8 per nm²; hydrogen-bonded; counted from a metastable form of the clean slab; its class is unchecked against measurements", "r²SCAN+rVV10": -0.71, "rev-vdW-DF2": -0.69, "RPBE-D3": -0.66, "HSE06-D3": -0.75, "ωB97M-V": -0.71}, {"member": "SiMe3(OEt)", "note": "0.8 per nm²; hydrogen-bonded; counted from a metastable form of the clean slab; its class is unchecked against measurements", "r²SCAN+rVV10": -0.74, "rev-vdW-DF2": -0.71, "RPBE-D3": -0.68, "HSE06-D3": -0.77, "ωB97M-V": -0.75}, {"member": "SiMe3(NMe2)", "note": "0.8 per nm²; hydrogen-bonded; counted from a metastable form of the clean slab; its class is unchecked against measurements", "r²SCAN+rVV10": -0.82, "rev-vdW-DF2": -0.82, "RPBE-D3": -0.77, "HSE06-D3": -0.85, "ωB97M-V": -0.79}, {"member": "SiMe3(NEt2)", "note": "0.8 per nm²; hydrogen-bonded; counted from a metastable form of the clean slab; its class is unchecked against measurements", "r²SCAN+rVV10": -0.84, "rev-vdW-DF2": -0.81, "RPBE-D3": -0.77, "HSE06-D3": -0.87, "ωB97M-V": -0.86}, {"member": "SiMe3(NC4H8)", "note": "0.8 per nm²; hydrogen-bonded; counted from a metastable form of the clean slab; its class is unchecked against measurements", "r²SCAN+rVV10": -0.89, "rev-vdW-DF2": -0.88, "RPBE-D3": -0.82, "HSE06-D3": -0.93, "ωB97M-V": -0.89}, {"member": "SiMe3(NHSiMe3)", "note": "0.8 per nm²; hydrogen-bonded; counted from a metastable form of the clean slab; its class is unchecked against measurements", "r²SCAN+rVV10": -0.86, "rev-vdW-DF2": -0.85, "RPBE-D3": -0.84, "HSE06-D3": -0.98, "ωB97M-V": -0.91}], "agreement": {"margin": 0.05, "all methods": {"on_each_member's_sign": {"agree": 11, "disagree": 0}, "on_each_pair's_order": {"agree": 39, "disagree": 0, "too_close_to_tell": 16}}, "rev-vdW-DF2 against r²SCAN+rVV10": {"on_each_member's_sign": {"agree": 11, "disagree": 0}, "on_each_pair's_order": {"agree": 43, "disagree": 0, "too_close_to_tell": 12}, "mean_difference": 0.0182, "mean_absolute_difference_as_percent_of_the_mean_size": 2.7, "mean_absolute_difference_in_changes_between_members_as_percent_of_their_mean_size": 5.2}, "RPBE-D3 against r²SCAN+rVV10": {"on_each_member's_sign": {"agree": 11, "disagree": 0}, "on_each_pair's_order": {"agree": 41, "disagree": 0, "too_close_to_tell": 14}, "mean_difference": 0.0382, "mean_absolute_difference_as_percent_of_the_mean_size": 6.5, "mean_absolute_difference_in_changes_between_members_as_percent_of_their_mean_size": 16.7}, "HSE06-D3 against r²SCAN+rVV10": {"on_each_member's_sign": {"agree": 11, "disagree": 0}, "on_each_pair's_order": {"agree": 41, "disagree": 0, "too_close_to_tell": 14}, "mean_difference": -0.0536, "mean_absolute_difference_as_percent_of_the_mean_size": 8.0, "mean_absolute_difference_in_changes_between_members_as_percent_of_their_mean_size": 11.7}, "ωB97M-V against r²SCAN+rVV10": {"on_each_member's_sign": {"agree": 11, "disagree": 0}, "on_each_pair's_order": {"agree": 42, "disagree": 0, "too_close_to_tell": 13}, "mean_difference": -0.0164, "mean_absolute_difference_as_percent_of_the_mean_size": 3.3, "mean_absolute_difference_in_changes_between_members_as_percent_of_their_mean_size": 11.5}}}]}